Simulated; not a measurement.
{"series": "On oxides, a metal atom takes 2 Cl and then 1 py", "what_changes": "the surface", "about": "These values are gathered from the members' own records, and the series may have further members that aren't given here. A pair of members is compared in the methods that have both. The methods disagree on it if two put it in opposite orders, each by more than any stated margin, and it's otherwise too close to tell if one is within that margin. Signs are counted likewise. A percentage is null where the mean size is within the margin. Agreement between methods doesn't show that they're right.", "quantities": [{"quantity": "the energy to take up the last ligand, in eV", "methods_and_checks": ["A model of a step in thermal atomic layer etching. Materials and reagents are varied systematically, so this pair needn't be a known or workable etch. Each value is the energy of its equation's right side less the left, so a large positive one is a very unfavourable step. What isn't in square brackets is a gas. Each gas is the one written molecule, though some would condense or form dimers, as those of Al and Ga do strongly. Plane-wave PAW DFT, with no zero-point terms. Learned potentials proposed the structures, r²SCAN+rVV10 converged them, and any other method is a single point on those. RPBE has no dispersion term, so can put a state that dispersion binds, as it does a large adsorbed molecule, far too high. This sort of step hasn't been checked against measurements on surfaces. With two or more ligands on the atom, one search alone can miss a far lower form. "], "members": [{"member": "bare CaO(100)", "note": "[Ca with 2 Cl, 2 H] + pyridine → [Ca with 2 Cl and 1 py, 2 H]. py is pyridine. By a learned potential, the surface with 2 Cl and 1 py on its Ca atom and 2 H on its O atoms is metastable by about 0.3 eV.", "r²SCAN+rVV10": -0.91, "HSE06-D3(BJ)": -0.98, "rev-vdW-DF2": -0.82, "RPBE": -0.18, "ωB97M-V": -0.95}, {"member": "bare CoO(100)", "note": "[Co with 2 Cl, 2 H] + pyridine → [Co with 2 Cl and 1 py, 2 H]. With 2 Cl and 1 py, the Co atom has moved 3.3 Å from its site, and is already partly removed. py is pyridine. HSE06-D3(BJ) and rev-vdW-DF2 are less sure here. Its own record lists a doubt.", "r²SCAN+rVV10": -1.34, "HSE06-D3(BJ)": -1.11, "rev-vdW-DF2": -1.2, "RPBE": -0.03}, {"member": "bare NiO(100)", "note": "[Ni with 2 Cl, 2 H] + pyridine → [Ni with 2 Cl and 1 py, 2 H]. py is pyridine. HSE06-D3(BJ) is less sure here.", "r²SCAN+rVV10": -1.52, "HSE06-D3(BJ)": -1.4, "rev-vdW-DF2": -1.33, "RPBE": -0.12, "ωB97M-V": -1.45}, {"member": "bare wurtzite ZnO(10-10)", "note": "[Zn with 2 Cl, 2 H] + pyridine → [Zn with 2 Cl and 1 py, 2 H]. With 2 Cl, a ligand is mainly bonded to a neighbouring Zn atom. With 2 Cl and 1 py, the Zn atom has moved 6.7 Å from its site, and is already partly removed. py is pyridine. By a learned potential, the surface with 2 Cl and 1 py on its Zn atom and 2 H on its O atoms is metastable by about 0.4 eV.", "r²SCAN+rVV10": -1.32, "HSE06-D3(BJ)": -1.32, "rev-vdW-DF2": -1.2, "RPBE": -0.3, "ωB97M-V": -1.29}], "agreement": {"margin": 0.03, "all methods but RPBE": {"on_each_member's_sign": {"agree": 4, "disagree": 0}, "on_each_pair's_order": {"agree": 5, "disagree": 0, "too_close_to_tell": 1}}, "all methods": {"on_each_member's_sign": {"agree": 3, "disagree": 0, "too_close_to_tell": 1}, "on_each_pair's_order": {"agree": 2, "disagree": 3, "too_close_to_tell": 1}}, "HSE06-D3(BJ) against r²SCAN+rVV10": {"on_each_member's_sign": {"agree": 4, "disagree": 0}, "on_each_pair's_order": {"agree": 5, "disagree": 0, "too_close_to_tell": 1}, "mean_difference": 0.07, "mean_absolute_difference_as_percent_of_the_mean_size": 8.3, "mean_absolute_difference_in_changes_between_members_as_percent_of_their_mean_size": 55.1}, "rev-vdW-DF2 against r²SCAN+rVV10": {"on_each_member's_sign": {"agree": 4, "disagree": 0}, "on_each_pair's_order": {"agree": 5, "disagree": 0, "too_close_to_tell": 1}, "mean_difference": 0.135, "mean_absolute_difference_as_percent_of_the_mean_size": 10.6, "mean_absolute_difference_in_changes_between_members_as_percent_of_their_mean_size": 17.3}, "ωB97M-V against r²SCAN+rVV10": {"on_each_member's_sign": {"agree": 3, "disagree": 0}, "on_each_pair's_order": {"agree": 3, "disagree": 0}, "mean_difference": 0.02, "mean_absolute_difference_as_percent_of_the_mean_size": 3.7, "mean_absolute_difference_in_changes_between_members_as_percent_of_their_mean_size": 18.0}, "RPBE against r²SCAN+rVV10": {"on_each_member's_sign": {"agree": 3, "disagree": 0, "too_close_to_tell": 1}, "on_each_pair's_order": {"agree": 2, "disagree": 3, "too_close_to_tell": 1}, "mean_difference": 1.11, "mean_absolute_difference_as_percent_of_the_mean_size": 87.6, "mean_absolute_difference_in_changes_between_members_as_percent_of_their_mean_size": 124.3}}}, {"quantity": "the energy for the atom to leave with its ligands, in eV", "methods_and_checks": ["A model of a step in thermal atomic layer etching. Materials and reagents are varied systematically, so this pair needn't be a known or workable etch. Each value is the energy of its equation's right side less the left, so a large positive one is a very unfavourable step. What isn't in square brackets is a gas. Each gas is the one written molecule, though some would condense or form dimers, as those of Al and Ga do strongly. Plane-wave PAW DFT, with no zero-point terms. Learned potentials proposed the structures, r²SCAN+rVV10 converged them, and any other method is a single point on those. RPBE has no dispersion term, so can put a state that dispersion binds, as it does a large adsorbed molecule, far too high. This sort of step hasn't been checked against measurements on surfaces. With two or more ligands on the atom, one search alone can miss a far lower form. "], "members": [{"member": "bare CaO(100)", "note": "[Ca with 2 Cl and 1 py, 2 H] → [vacancy, 2 H] + CaCl₂(py). By a learned potential, the surface with 2 Cl and 1 py on its Ca atom and 2 H on its O atoms is metastable by about 0.3 eV.", "r²SCAN+rVV10": 4.22, "HSE06-D3(BJ)": 4.7, "rev-vdW-DF2": 3.77, "RPBE": 2.18, "ωB97M-V": 4.24}, {"member": "bare CoO(100)", "note": "[Co with 2 Cl and 1 py, 2 H] → [vacancy, 2 H] + CoCl₂(py). With 2 Cl and 1 py, the Co atom has moved 3.3 Å from its site, and is already partly removed. HSE06-D3(BJ) and rev-vdW-DF2 are less sure here. Its own record lists a doubt.", "r²SCAN+rVV10": 3.25, "HSE06-D3(BJ)": 3.19, "rev-vdW-DF2": 2.76, "RPBE": 0.72}, {"member": "bare NiO(100)", "note": "[Ni with 2 Cl and 1 py, 2 H] → [vacancy, 2 H] + NiCl₂(py). HSE06-D3(BJ) is less sure here.", "r²SCAN+rVV10": 3.24, "HSE06-D3(BJ)": 3.21, "rev-vdW-DF2": 2.63, "RPBE": 0.59, "ωB97M-V": 3.09}, {"member": "bare wurtzite ZnO(10-10)", "note": "[Zn with 2 Cl and 1 py, 2 H] → [vacancy, 2 H] + ZnCl₂(py). With 2 Cl and 1 py, the Zn atom has moved 6.7 Å from its site, and is already partly removed. By a learned potential, the surface with 2 Cl and 1 py on its Zn atom and 2 H on its O atoms is metastable by about 0.4 eV.", "r²SCAN+rVV10": 3.24, "HSE06-D3(BJ)": 3.27, "rev-vdW-DF2": 2.71, "RPBE": 1.03, "ωB97M-V": 3.22}], "agreement": {"margin": 0.03, "all methods but RPBE": {"on_each_member's_sign": {"agree": 4, "disagree": 0}, "on_each_pair's_order": {"agree": 3, "disagree": 1, "too_close_to_tell": 2}}, "all methods": {"on_each_member's_sign": {"agree": 4, "disagree": 0}, "on_each_pair's_order": {"agree": 3, "disagree": 1, "too_close_to_tell": 2}}, "HSE06-D3(BJ) against r²SCAN+rVV10": {"on_each_member's_sign": {"agree": 4, "disagree": 0}, "on_each_pair's_order": {"agree": 3, "disagree": 0, "too_close_to_tell": 3}, "mean_difference": 0.105, "mean_absolute_difference_as_percent_of_the_mean_size": 4.3, "mean_absolute_difference_in_changes_between_members_as_percent_of_their_mean_size": 56.9}, "rev-vdW-DF2 against r²SCAN+rVV10": {"on_each_member's_sign": {"agree": 4, "disagree": 0}, "on_each_pair's_order": {"agree": 3, "disagree": 0, "too_close_to_tell": 3}, "mean_difference": -0.52, "mean_absolute_difference_as_percent_of_the_mean_size": 14.9, "mean_absolute_difference_in_changes_between_members_as_percent_of_their_mean_size": 17.6}, "ωB97M-V against r²SCAN+rVV10": {"on_each_member's_sign": {"agree": 3, "disagree": 0}, "on_each_pair's_order": {"agree": 2, "disagree": 0, "too_close_to_tell": 1}, "mean_difference": -0.05, "mean_absolute_difference_as_percent_of_the_mean_size": 1.8, "mean_absolute_difference_in_changes_between_members_as_percent_of_their_mean_size": 17.3}, "RPBE against r²SCAN+rVV10": {"on_each_member's_sign": {"agree": 4, "disagree": 0}, "on_each_pair's_order": {"agree": 3, "disagree": 0, "too_close_to_tell": 3}, "mean_difference": -2.36, "mean_absolute_difference_as_percent_of_the_mean_size": 67.6, "mean_absolute_difference_in_changes_between_members_as_percent_of_their_mean_size": 72.9}}}, {"quantity": "the energy of the whole removal from this site, in eV", "methods_and_checks": ["A model of a step in thermal atomic layer etching. Materials and reagents are varied systematically, so this pair needn't be a known or workable etch. Each value is the energy of its equation's right side less the left, so a large positive one is a very unfavourable step. What isn't in square brackets is a gas. Each gas is the one written molecule, though some would condense or form dimers, as those of Al and Ga do strongly. Plane-wave PAW DFT, with no zero-point terms. Learned potentials proposed the structures, r²SCAN+rVV10 converged them, and any other method is a single point on those. RPBE has no dispersion term, so can put a state that dispersion binds, as it does a large adsorbed molecule, far too high. This sort of step hasn't been checked against measurements on surfaces. With two or more ligands on the atom, one search alone can miss a far lower form. "], "members": [{"member": "bare CaO(100)", "note": "[surface] + 2 HCl + pyridine → [vacancy, 2 H] + CaCl₂(py).", "r²SCAN+rVV10": -1.13, "HSE06-D3(BJ)": -0.97, "rev-vdW-DF2": -0.99, "RPBE": -1.3, "ωB97M-V": -1.08}, {"member": "bare CoO(100)", "note": "[surface] + 2 HCl + pyridine → [vacancy, 2 H] + CoCl₂(py). HSE06-D3(BJ) and rev-vdW-DF2 are less sure here. Its own record lists a doubt.", "r²SCAN+rVV10": -1.33, "HSE06-D3(BJ)": -1.1, "rev-vdW-DF2": -1.87, "RPBE": -1.65}, {"member": "bare NiO(100)", "note": "[surface] + 2 HCl + pyridine → [vacancy, 2 H] + NiCl₂(py). HSE06-D3(BJ) is less sure here.", "r²SCAN+rVV10": -0.79, "HSE06-D3(BJ)": -0.72, "rev-vdW-DF2": -1.01, "RPBE": -0.95, "ωB97M-V": -0.61}, {"member": "bare wurtzite ZnO(10-10)", "note": "[surface] + 2 HCl + pyridine → [vacancy, 2 H] + ZnCl₂(py).", "r²SCAN+rVV10": -2.32, "HSE06-D3(BJ)": -2.32, "rev-vdW-DF2": -2.27, "RPBE": -2.33, "ωB97M-V": -2.38}], "agreement": {"margin": 0.03, "all methods but RPBE": {"on_each_member's_sign": {"agree": 4, "disagree": 0}, "on_each_pair's_order": {"agree": 5, "disagree": 0, "too_close_to_tell": 1}}, "all methods": {"on_each_member's_sign": {"agree": 4, "disagree": 0}, "on_each_pair's_order": {"agree": 5, "disagree": 0, "too_close_to_tell": 1}}, "HSE06-D3(BJ) against r²SCAN+rVV10": {"on_each_member's_sign": {"agree": 4, "disagree": 0}, "on_each_pair's_order": {"agree": 6, "disagree": 0}, "mean_difference": 0.115, "mean_absolute_difference_as_percent_of_the_mean_size": 8.3, "mean_absolute_difference_in_changes_between_members_as_percent_of_their_mean_size": 16.3}, "rev-vdW-DF2 against r²SCAN+rVV10": {"on_each_member's_sign": {"agree": 4, "disagree": 0}, "on_each_pair's_order": {"agree": 5, "disagree": 0, "too_close_to_tell": 1}, "mean_difference": -0.143, "mean_absolute_difference_as_percent_of_the_mean_size": 17.1, "mean_absolute_difference_in_changes_between_members_as_percent_of_their_mean_size": 48.2}, "ωB97M-V against r²SCAN+rVV10": {"on_each_member's_sign": {"agree": 3, "disagree": 0}, "on_each_pair's_order": {"agree": 3, "disagree": 0}, "mean_difference": 0.0567, "mean_absolute_difference_as_percent_of_the_mean_size": 6.8, "mean_absolute_difference_in_changes_between_members_as_percent_of_their_mean_size": 15.7}, "RPBE against r²SCAN+rVV10": {"on_each_member's_sign": {"agree": 4, "disagree": 0}, "on_each_pair's_order": {"agree": 6, "disagree": 0}, "mean_difference": -0.165, "mean_absolute_difference_as_percent_of_the_mean_size": 11.8, "mean_absolute_difference_in_changes_between_members_as_percent_of_their_mean_size": 19.6}}}, {"quantity": "the energy of the whole removal from the bulk crystal, in eV", "methods_and_checks": ["A model of a step in thermal atomic layer etching. Materials and reagents are varied systematically, so this pair needn't be a known or workable etch. Each value is the energy of its equation's right side less the left, so a large positive one is a very unfavourable step. What isn't in square brackets is a gas. Each gas is the one written molecule, though some would condense or form dimers, as those of Al and Ga do strongly. Plane-wave PAW DFT, with no zero-point terms. Learned potentials proposed the structures, r²SCAN+rVV10 converged them, and any other method is a single point on those. RPBE has no dispersion term, so can put a state that dispersion binds, as it does a large adsorbed molecule, far too high. This sort of step hasn't been checked against measurements on surfaces. With two or more ligands on the atom, one search alone can miss a far lower form. "], "members": [{"member": "bare CaO(100)", "note": "[Ca's share of the crystal] + 2 HCl + pyridine → CaCl₂(py) + H₂O. It doesn't depend on the face.", "r²SCAN+rVV10": -0.33, "HSE06-D3(BJ)": -0.24, "rev-vdW-DF2": -0.31, "RPBE": -0.93, "ωB97M-V": -0.36}, {"member": "bare CoO(100)", "note": "[Co's share of the crystal] + 2 HCl + pyridine → CoCl₂(py) + H₂O. It doesn't depend on the face. Its own record lists a doubt.", "r²SCAN+rVV10": -0.67, "HSE06-D3(BJ)": -0.8, "rev-vdW-DF2": -0.87, "RPBE": -1.45}, {"member": "bare NiO(100)", "note": "[Ni's share of the crystal] + 2 HCl + pyridine → NiCl₂(py) + H₂O. It doesn't depend on the face.", "r²SCAN+rVV10": -0.37, "HSE06-D3(BJ)": -0.51, "rev-vdW-DF2": -0.69, "RPBE": -1.25, "ωB97M-V": -0.36}, {"member": "bare wurtzite ZnO(10-10)", "note": "[Zn's share of the crystal] + 2 HCl + pyridine → ZnCl₂(py) + H₂O. It doesn't depend on the face.", "r²SCAN+rVV10": -1.07, "HSE06-D3(BJ)": -1.16, "rev-vdW-DF2": -1.16, "RPBE": -1.57, "ωB97M-V": -1.12}], "agreement": {"margin": 0.03, "all methods but RPBE": {"on_each_member's_sign": {"agree": 4, "disagree": 0}, "on_each_pair's_order": {"agree": 5, "disagree": 0, "too_close_to_tell": 1}}, "all methods": {"on_each_member's_sign": {"agree": 4, "disagree": 0}, "on_each_pair's_order": {"agree": 5, "disagree": 0, "too_close_to_tell": 1}}, "HSE06-D3(BJ) against r²SCAN+rVV10": {"on_each_member's_sign": {"agree": 4, "disagree": 0}, "on_each_pair's_order": {"agree": 6, "disagree": 0}, "mean_difference": -0.0675, "mean_absolute_difference_as_percent_of_the_mean_size": 18.4, "mean_absolute_difference_in_changes_between_members_as_percent_of_their_mean_size": 29.0}, "rev-vdW-DF2 against r²SCAN+rVV10": {"on_each_member's_sign": {"agree": 4, "disagree": 0}, "on_each_pair's_order": {"agree": 6, "disagree": 0}, "mean_difference": -0.147, "mean_absolute_difference_as_percent_of_the_mean_size": 25.8, "mean_absolute_difference_in_changes_between_members_as_percent_of_their_mean_size": 44.8}, "ωB97M-V against r²SCAN+rVV10": {"on_each_member's_sign": {"agree": 3, "disagree": 0}, "on_each_pair's_order": {"agree": 2, "disagree": 0, "too_close_to_tell": 1}, "mean_difference": -0.0233, "mean_absolute_difference_as_percent_of_the_mean_size": 5.1, "mean_absolute_difference_in_changes_between_members_as_percent_of_their_mean_size": 8.1}, "RPBE against r²SCAN+rVV10": {"on_each_member's_sign": {"agree": 4, "disagree": 0}, "on_each_pair's_order": {"agree": 6, "disagree": 0}, "mean_difference": -0.69, "mean_absolute_difference_as_percent_of_the_mean_size": 113.1, "mean_absolute_difference_in_changes_between_members_as_percent_of_their_mean_size": 52.4}}}]}